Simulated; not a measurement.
{"series": "Wet etching by F⁻ with NH₄⁺, with 3 further water molecules: Si(OH)₂R–NHSiH₃", "what_changes": "the group R on the centre", "about": "These values are gathered from the members' own records, and the series may have further members that aren't given here. A pair of members is compared in the methods that have both. The methods disagree on it if two put it in opposite orders, each by more than any stated margin, and it's otherwise too close to tell if one is within that margin. Signs are counted likewise. A percentage is null where the mean size is within the margin. Agreement between methods doesn't show that they're right.", "quantities": [{"quantity": "the free-energy barrier at 25 °C, in kJ/mol, as the largest rise from the separate reactants, their complex or an intermediate", "methods_and_checks": ["Each cluster is a free molecule, whose name gives the bond that breaks after a dash, or as atoms 1 and 2 of its SMILES, and one step's rate isn't a film's etch rate. The functionals' values are def2-TZVPD single points by PySCF 2.15.1, in SMD water unless another continuum is named, on B3LYP-D4's structures, which a learned potential proposed, and with B3LYP-D4's vibrations. Any CCSD(T) is Psi4 1.11's DLPNO, with MP2's correction to the basis limit and ωB97M-V's solvation. The separate reactants are the cluster alone, and the etchant with its waters, each at 1 mol/L but for water, which is pure. Every method's barrier is along the path whose top is the lowest found by ωB97M-V, though it may start from a minimum beside that path, and every method's highest free energy is on that same path, which needn't be the lowest by the other methods. These calculations missed their check against measurements. ωB97M-V's barriers are 13 kJ/mol (17%) off on average for molecules in water, and order 49 of 53 clearly different pairs rightly, but its differences are about as far off as the measured ones are large. Against films' etch rates it's 27 kJ/mol (30%) off for Si, Ge and their compounds, and 44 (54%) too low for metals' oxides. It orders only 24 of 35 clear pairs of films rightly, and wrongly makes nitride faster than silica in dilute HF, and Ge slower than Si in H₂O₂.", "The etchant's parts start together, and the cost of bringing them together from a dilute bath is left out."], "members": [{"member": "SiH(OH)₂–NHSiH₃", "note": "Associative. Its zero leaves out the coming together of F⁻ and NH₄⁺ from a dilute bath, whose free energy is −6 kJ/mol by ωB97M-V at 1 mol/L, from three waters round each.", "ωB97M-V": 69.7, "PBE0-D3(BJ)": 59.6, "r²SCAN-D4": 52.6, "LC-ωPBE-D3(BJ)": 71.5, "CCSD(T)": 76.4, "ωB97M-V in C-PCM": 57.4}, {"member": "Si(CH₃)(OH)₂–NHSiH₃", "note": "Associative. Its zero leaves out the coming together of F⁻ and NH₄⁺ from a dilute bath, whose free energy is −6 kJ/mol by ωB97M-V at 1 mol/L, from three waters round each.", "ωB97M-V": 71.5, "PBE0-D3(BJ)": 69.8, "r²SCAN-D4": 64.8, "LC-ωPBE-D3(BJ)": 76.2, "ωB97M-V in C-PCM": 68.8}, {"member": "Si(CH₂SiH₃)(OH)₂–NHSiH₃", "note": "Associative. Its zero leaves out the coming together of F⁻ and NH₄⁺ from a dilute bath, whose free energy is −6 kJ/mol by ωB97M-V at 1 mol/L, from three waters round each.", "ωB97M-V": 63.4, "PBE0-D3(BJ)": 62.9, "r²SCAN-D4": 58.4, "LC-ωPBE-D3(BJ)": 68.7, "ωB97M-V in C-PCM": 61.0}, {"member": "SiCl(OH)₂–NHSiH₃", "note": "Associative. Its zero leaves out the coming together of F⁻ and NH₄⁺ from a dilute bath, whose free energy is −6 kJ/mol by ωB97M-V at 1 mol/L, from three waters round each.", "ωB97M-V": 66.1, "PBE0-D3(BJ)": 56.2, "r²SCAN-D4": 48.3, "LC-ωPBE-D3(BJ)": 66.5, "ωB97M-V in C-PCM": 65.3}, {"member": "Si(OPO(OH)₂)(OH)₂–NHSiH₃", "note": "Associative. Its zero leaves out the coming together of F⁻ and NH₄⁺ from a dilute bath, whose free energy is −6 kJ/mol by ωB97M-V at 1 mol/L, from three waters round each. Its record lists a doubt.", "ωB97M-V": 37.1, "PBE0-D3(BJ)": 42.9, "r²SCAN-D4": 33.6, "LC-ωPBE-D3(BJ)": 38.5, "ωB97M-V in C-PCM": 46.3}, {"member": "Si(OSi(OH)₃)(OH)₂–NHSiH₃", "note": "Associative. Its zero leaves out the coming together of F⁻ and NH₄⁺ from a dilute bath, whose free energy is −6 kJ/mol by ωB97M-V at 1 mol/L, from three waters round each.", "ωB97M-V": 50.1, "PBE0-D3(BJ)": 50.8, "r²SCAN-D4": 44.7, "LC-ωPBE-D3(BJ)": 61.4, "ωB97M-V in C-PCM": 37.9}], "agreement": {"margin": 4.0, "all methods": {"on_each_member's_sign": {"agree": 6, "disagree": 0}, "on_each_pair's_order": {"agree": 8, "disagree": 4, "too_close_to_tell": 3}}, "PBE0-D3(BJ) against ωB97M-V": {"on_each_member's_sign": {"agree": 6, "disagree": 0}, "on_each_pair's_order": {"agree": 11, "disagree": 0, "too_close_to_tell": 4}, "mean_difference": -2.62, "mean_absolute_difference_as_percent_of_the_mean_size": 8.0, "mean_absolute_difference_in_changes_between_members_as_percent_of_their_mean_size": 48.2}, "r²SCAN-D4 against ωB97M-V": {"on_each_member's_sign": {"agree": 6, "disagree": 0}, "on_each_pair's_order": {"agree": 10, "disagree": 1, "too_close_to_tell": 4}, "mean_difference": -9.25, "mean_absolute_difference_as_percent_of_the_mean_size": 15.5, "mean_absolute_difference_in_changes_between_members_as_percent_of_their_mean_size": 46.7}, "LC-ωPBE-D3(BJ) against ωB97M-V": {"on_each_member's_sign": {"agree": 6, "disagree": 0}, "on_each_pair's_order": {"agree": 11, "disagree": 0, "too_close_to_tell": 4}, "mean_difference": 4.15, "mean_absolute_difference_as_percent_of_the_mean_size": 7.0, "mean_absolute_difference_in_changes_between_members_as_percent_of_their_mean_size": 29.6}, "ωB97M-V in C-PCM against ωB97M-V": {"on_each_member's_sign": {"agree": 6, "disagree": 0}, "on_each_pair's_order": {"agree": 9, "disagree": 1, "too_close_to_tell": 5}, "mean_difference": -3.53, "mean_absolute_difference_as_percent_of_the_mean_size": 11.1, "mean_absolute_difference_in_changes_between_members_as_percent_of_their_mean_size": 60.8}}}, {"quantity": "the path's highest free energy above the separate reactants at 25 °C, in kJ/mol", "methods_and_checks": ["Each cluster is a free molecule, whose name gives the bond that breaks after a dash, or as atoms 1 and 2 of its SMILES, and one step's rate isn't a film's etch rate. The functionals' values are def2-TZVPD single points by PySCF 2.15.1, in SMD water unless another continuum is named, on B3LYP-D4's structures, which a learned potential proposed, and with B3LYP-D4's vibrations. Any CCSD(T) is Psi4 1.11's DLPNO, with MP2's correction to the basis limit and ωB97M-V's solvation. The separate reactants are the cluster alone, and the etchant with its waters, each at 1 mol/L but for water, which is pure. Every method's barrier is along the path whose top is the lowest found by ωB97M-V, though it may start from a minimum beside that path, and every method's highest free energy is on that same path, which needn't be the lowest by the other methods. These calculations missed their check against measurements. ωB97M-V's barriers are 13 kJ/mol (17%) off on average for molecules in water, and order 49 of 53 clearly different pairs rightly, but its differences are about as far off as the measured ones are large. Against films' etch rates it's 27 kJ/mol (30%) off for Si, Ge and their compounds, and 44 (54%) too low for metals' oxides. It orders only 24 of 35 clear pairs of films rightly, and wrongly makes nitride faster than silica in dilute HF, and Ge slower than Si in H₂O₂.", "The etchant's parts start together, and the cost of bringing them together from a dilute bath is left out."], "members": [{"member": "SiH(OH)₂–NHSiH₃", "ωB97M-V": 69.7, "PBE0-D3(BJ)": 59.6, "r²SCAN-D4": 52.6, "LC-ωPBE-D3(BJ)": 71.5, "CCSD(T)": 76.4, "ωB97M-V in C-PCM": 57.4}, {"member": "Si(CH₃)(OH)₂–NHSiH₃", "ωB97M-V": 71.5, "PBE0-D3(BJ)": 69.8, "r²SCAN-D4": 64.8, "LC-ωPBE-D3(BJ)": 76.2, "ωB97M-V in C-PCM": 68.8}, {"member": "Si(CH₂SiH₃)(OH)₂–NHSiH₃", "ωB97M-V": 63.4, "PBE0-D3(BJ)": 62.9, "r²SCAN-D4": 58.4, "LC-ωPBE-D3(BJ)": 68.7, "ωB97M-V in C-PCM": 61.0}, {"member": "SiCl(OH)₂–NHSiH₃", "ωB97M-V": 64.5, "PBE0-D3(BJ)": 56.2, "r²SCAN-D4": 48.3, "LC-ωPBE-D3(BJ)": 66.5, "ωB97M-V in C-PCM": 51.9}, {"member": "Si(OPO(OH)₂)(OH)₂–NHSiH₃", "ωB97M-V": 21.0, "PBE0-D3(BJ)": 15.6, "r²SCAN-D4": 7.6, "LC-ωPBE-D3(BJ)": 23.7, "ωB97M-V in C-PCM": 21.0}, {"member": "Si(OSi(OH)₃)(OH)₂–NHSiH₃", "ωB97M-V": 50.1, "PBE0-D3(BJ)": 50.8, "r²SCAN-D4": 44.7, "LC-ωPBE-D3(BJ)": 61.4, "ωB97M-V in C-PCM": 37.9}], "agreement": {"margin": 4.0, "all methods": {"on_each_member's_sign": {"agree": 6, "disagree": 0}, "on_each_pair's_order": {"agree": 10, "disagree": 1, "too_close_to_tell": 4}}, "PBE0-D3(BJ) against ωB97M-V": {"on_each_member's_sign": {"agree": 6, "disagree": 0}, "on_each_pair's_order": {"agree": 11, "disagree": 0, "too_close_to_tell": 4}, "mean_difference": -4.22, "mean_absolute_difference_as_percent_of_the_mean_size": 7.8, "mean_absolute_difference_in_changes_between_members_as_percent_of_their_mean_size": 26.0}, "r²SCAN-D4 against ωB97M-V": {"on_each_member's_sign": {"agree": 6, "disagree": 0}, "on_each_pair's_order": {"agree": 11, "disagree": 1, "too_close_to_tell": 3}, "mean_difference": -10.6, "mean_absolute_difference_as_percent_of_the_mean_size": 18.8, "mean_absolute_difference_in_changes_between_members_as_percent_of_their_mean_size": 31.9}, "LC-ωPBE-D3(BJ) against ωB97M-V": {"on_each_member's_sign": {"agree": 6, "disagree": 0}, "on_each_pair's_order": {"agree": 12, "disagree": 0, "too_close_to_tell": 3}, "mean_difference": 4.63, "mean_absolute_difference_as_percent_of_the_mean_size": 8.2, "mean_absolute_difference_in_changes_between_members_as_percent_of_their_mean_size": 19.0}, "ωB97M-V in C-PCM against ωB97M-V": {"on_each_member's_sign": {"agree": 6, "disagree": 0}, "on_each_pair's_order": {"agree": 12, "disagree": 0, "too_close_to_tell": 3}, "mean_difference": -7.03, "mean_absolute_difference_as_percent_of_the_mean_size": 12.4, "mean_absolute_difference_in_changes_between_members_as_percent_of_their_mean_size": 32.7}}}]}